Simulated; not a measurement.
{"series": "The cleavage of zinc-blende SiC", "what_changes": "the plane", "about": "These values are gathered from the members' own records, and the series may have further members that aren't given here. A pair of members is compared in the methods that have both. The methods disagree on it if two put it in opposite orders, each by more than any stated margin, and it's otherwise too close to tell if one is within that margin. Signs are counted likewise. A percentage is null where the mean size is within the margin. Agreement between methods doesn't show that they're right.", "quantities": [{"quantity": "the lowest relaxed work of separation, in J/m²", "methods_and_checks": ["The work of separation is the energy to part the crystal at a cut, per unit area, and so is the sum of the two new faces' energies. The rigid one moves the two sides apart with no atom relaxed, and the traction is its slope with the opening. r²SCAN relaxed a member in VASP 6.6.1 (a patched build), and any other functional is a single point on its structures, strained to its own lattice but for HSE06 and r²SCAN+rVV10. On the cases calculated so far, the main method missed its check against published measurements, most of them taken from abstracts or at second hand: Griffith's toughness was off by 31% (0.18 MPa√m) at the median of 37 measured planes of brittle crystals, and too low in 25, and the order was right in 92% of the pairs whose measurements differ by over 30%. The plane of lowest toughness was one that is seen to cleave most readily in 36 of 47 crystals."], "members": [{"member": "(1 1 1)", "note": "HSE06 ended with another total moment than r²SCAN's, so its value may be another state's. The cut's two faces differ, and charge or a field can pass between them through so thin a slab. The work may then depend on its thickness.", "r2SCAN": 6.95, "PBEsol": 7.34, "r2SCAN+rVV10": 7.4, "HSE06": 7.17}, {"member": "(1 0 0)", "note": "The cut's two faces differ, and charge or a field can pass between them through so thin a slab. The work may then depend on its thickness. The rigid cut has no gap, as is usual for a polar cut, whose work may be much lower with a stepped cut in a larger cell than was searched. The grid moves Bader's charges by up to 0.18 e among a slab's like atoms, so their mean is given, and a smaller charge means nothing.", "r2SCAN": 6.98, "PBEsol": 6.8, "r2SCAN+rVV10": 7.43, "HSE06": 7.11}, {"member": "(1 1 0)", "r2SCAN": 6.4, "PBEsol": 6.28, "r2SCAN+rVV10": 6.87, "HSE06": 6.44}], "agreement": {"margin": 0.03, "all methods": {"on_each_member's_sign": {"agree": 3, "disagree": 0}, "on_each_pair's_order": {"agree": 2, "disagree": 0, "too_close_to_tell": 1}}, "PBEsol against r2SCAN": {"on_each_member's_sign": {"agree": 3, "disagree": 0}, "on_each_pair's_order": {"agree": 2, "disagree": 0, "too_close_to_tell": 1}, "mean_difference": 0.03, "mean_absolute_difference_as_percent_of_the_mean_size": 3.4, "mean_absolute_difference_in_changes_between_members_as_percent_of_their_mean_size": 98.3}, "r2SCAN+rVV10 against r2SCAN": {"on_each_member's_sign": {"agree": 3, "disagree": 0}, "on_each_pair's_order": {"agree": 2, "disagree": 0, "too_close_to_tell": 1}, "mean_difference": 0.457, "mean_absolute_difference_as_percent_of_the_mean_size": 6.7, "mean_absolute_difference_in_changes_between_members_as_percent_of_their_mean_size": 3.4}, "HSE06 against r2SCAN": {"on_each_member's_sign": {"agree": 3, "disagree": 0}, "on_each_pair's_order": {"agree": 2, "disagree": 0, "too_close_to_tell": 1}, "mean_difference": 0.13, "mean_absolute_difference_as_percent_of_the_mean_size": 1.9, "mean_absolute_difference_in_changes_between_members_as_percent_of_their_mean_size": 31.0}}}, {"quantity": "the rigid work of separation, in J/m²", "methods_and_checks": ["The work of separation is the energy to part the crystal at a cut, per unit area, and so is the sum of the two new faces' energies. The rigid one moves the two sides apart with no atom relaxed, and the traction is its slope with the opening. r²SCAN relaxed a member in VASP 6.6.1 (a patched build), and any other functional is a single point on its structures, strained to its own lattice but for HSE06 and r²SCAN+rVV10. On the cases calculated so far, the main method missed its check against published measurements, most of them taken from abstracts or at second hand: Griffith's toughness was off by 31% (0.18 MPa√m) at the median of 37 measured planes of brittle crystals, and too low in 25, and the order was right in 92% of the pairs whose measurements differ by over 30%. The plane of lowest toughness was one that is seen to cleave most readily in 36 of 47 crystals."], "members": [{"member": "(1 1 1)", "note": "HSE06 ended with another total moment than r²SCAN's, so its value may be another state's. The cut's two faces differ, and charge or a field can pass between them through so thin a slab. The work may then depend on its thickness.", "r2SCAN": 7.48, "PBEsol": 7.86, "r2SCAN+rVV10": 7.93}, {"member": "(1 0 0)", "note": "The cut's two faces differ, and charge or a field can pass between them through so thin a slab. The work may then depend on its thickness. The rigid cut has no gap, as is usual for a polar cut, whose work may be much lower with a stepped cut in a larger cell than was searched. The grid moves Bader's charges by up to 0.18 e among a slab's like atoms, so their mean is given, and a smaller charge means nothing.", "r2SCAN": 10.69, "PBEsol": 10.6, "r2SCAN+rVV10": 11.12}, {"member": "(1 1 0)", "r2SCAN": 8.13, "PBEsol": 7.81, "r2SCAN+rVV10": 8.57}], "agreement": {"margin": 0.03, "all methods": {"on_each_member's_sign": {"agree": 3, "disagree": 0}, "on_each_pair's_order": {"agree": 2, "disagree": 1}}, "PBEsol against r2SCAN": {"on_each_member's_sign": {"agree": 3, "disagree": 0}, "on_each_pair's_order": {"agree": 2, "disagree": 1}, "mean_difference": -0.01, "mean_absolute_difference_as_percent_of_the_mean_size": 3.0, "mean_absolute_difference_in_changes_between_members_as_percent_of_their_mean_size": 21.8}, "r2SCAN+rVV10 against r2SCAN": {"on_each_member's_sign": {"agree": 3, "disagree": 0}, "on_each_pair's_order": {"agree": 3, "disagree": 0}, "mean_difference": 0.44, "mean_absolute_difference_as_percent_of_the_mean_size": 5.0, "mean_absolute_difference_in_changes_between_members_as_percent_of_their_mean_size": 0.6}}}, {"quantity": "the peak of the rigid traction, in GPa", "methods_and_checks": ["The work of separation is the energy to part the crystal at a cut, per unit area, and so is the sum of the two new faces' energies. The rigid one moves the two sides apart with no atom relaxed, and the traction is its slope with the opening. r²SCAN relaxed a member in VASP 6.6.1 (a patched build), and any other functional is a single point on its structures, strained to its own lattice but for HSE06 and r²SCAN+rVV10. On the cases calculated so far, the main method missed its check against published measurements, most of them taken from abstracts or at second hand: Griffith's toughness was off by 31% (0.18 MPa√m) at the median of 37 measured planes of brittle crystals, and too low in 25, and the order was right in 92% of the pairs whose measurements differ by over 30%. The plane of lowest toughness was one that is seen to cleave most readily in 36 of 47 crystals."], "members": [{"member": "(1 1 1)", "note": "HSE06 ended with another total moment than r²SCAN's, so its value may be another state's. The cut's two faces differ, and charge or a field can pass between them through so thin a slab. The work may then depend on its thickness.", "r2SCAN": 57.8, "PBEsol": 56.0, "r2SCAN+rVV10": 58.6}, {"member": "(1 0 0)", "note": "The cut's two faces differ, and charge or a field can pass between them through so thin a slab. The work may then depend on its thickness. The rigid cut has no gap, as is usual for a polar cut, whose work may be much lower with a stepped cut in a larger cell than was searched. The grid moves Bader's charges by up to 0.18 e among a slab's like atoms, so their mean is given, and a smaller charge means nothing.", "r2SCAN": 90.3, "PBEsol": 84.8, "r2SCAN+rVV10": 90.9}, {"member": "(1 1 0)", "r2SCAN": 57.9, "PBEsol": 55.8, "r2SCAN+rVV10": 58.6}], "agreement": {"margin": 0.3, "all methods": {"on_each_member's_sign": {"agree": 3, "disagree": 0}, "on_each_pair's_order": {"agree": 2, "disagree": 0, "too_close_to_tell": 1}}, "PBEsol against r2SCAN": {"on_each_member's_sign": {"agree": 3, "disagree": 0}, "on_each_pair's_order": {"agree": 2, "disagree": 0, "too_close_to_tell": 1}, "mean_difference": -3.13, "mean_absolute_difference_as_percent_of_the_mean_size": 4.6, "mean_absolute_difference_in_changes_between_members_as_percent_of_their_mean_size": 11.4}, "r2SCAN+rVV10 against r2SCAN": {"on_each_member's_sign": {"agree": 3, "disagree": 0}, "on_each_pair's_order": {"agree": 2, "disagree": 0, "too_close_to_tell": 1}, "mean_difference": 0.7, "mean_absolute_difference_as_percent_of_the_mean_size": 1.0, "mean_absolute_difference_in_changes_between_members_as_percent_of_their_mean_size": 0.6}}}, {"quantity": "Griffith's toughness at its least, in MPa√m", "methods_and_checks": ["The work of separation is the energy to part the crystal at a cut, per unit area, and so is the sum of the two new faces' energies. The rigid one moves the two sides apart with no atom relaxed, and the traction is its slope with the opening. r²SCAN relaxed a member in VASP 6.6.1 (a patched build), and any other functional is a single point on its structures, strained to its own lattice but for HSE06 and r²SCAN+rVV10. On the cases calculated so far, the main method missed its check against published measurements, most of them taken from abstracts or at second hand: Griffith's toughness was off by 31% (0.18 MPa√m) at the median of 37 measured planes of brittle crystals, and too low in 25, and the order was right in 92% of the pairs whose measurements differ by over 30%. The plane of lowest toughness was one that is seen to cleave most readily in 36 of 47 crystals."], "members": [{"member": "(1 1 1)", "note": "HSE06 ended with another total moment than r²SCAN's, so its value may be another state's. The cut's two faces differ, and charge or a field can pass between them through so thin a slab. The work may then depend on its thickness.", "r2SCAN": 1.86}, {"member": "(1 0 0)", "note": "The cut's two faces differ, and charge or a field can pass between them through so thin a slab. The work may then depend on its thickness. The rigid cut has no gap, as is usual for a polar cut, whose work may be much lower with a stepped cut in a larger cell than was searched. The grid moves Bader's charges by up to 0.18 e among a slab's like atoms, so their mean is given, and a smaller charge means nothing.", "r2SCAN": 1.77}, {"member": "(1 1 0)", "r2SCAN": 1.69}]}]}